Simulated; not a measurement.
{"formula": "AgInSnTe4", "space_group": "I-4", "property": "phonon spectrum", "method": {"name": "harmonic phonons by finite displacements in r²SCAN+rVV10", "program": "The DFT code for the forces and phonopy 4.13 for the interpolation, with our own scripts for the force constants and sums", "known_error": "In our tests of r²SCAN on insulators without moments, the highest optical frequency at Γ, without any longitudinal shift, was typically 1.3% from the measured one (91 crystals) and the entropy at 298 K 1.2% (62), with nine in ten within about 6 and 4%, but one soft polar mode was 30% too low."}, "notes": ["The force constants are from frozen waves at 4 distinct wavevectors, on a superlattice that is at least 12 Å across.", "The LO–TO splitting is from Born charges and ε∞ found by perturbation theory with r²SCAN.", "The optical frequencies at Γ are without the shift of the longitudinal modes.", "The sums over the modes are given whether or not the crystal survives to each temperature, and leave out anharmonicity and thermal expansion.", "An instability between the calculated wavevectors could be missed, as could a weak one to a uniform strain.", "The Debye temperature is that of a Debye spectrum with the same mean frequency, and can lie far from the usual one, which rests on the sound waves.", "The dispersion's lines are in the reciprocal axes of the conventional cell, and run from Γ up to the wave that doubles the primitive cell. A point with * is interpolated, which is least sure for the lowest branches, and can make a real mode imaginary. At ζ = 0 the longitudinal modes have their shift for that direction.", "Wavevectors q are in the reciprocal axes of the conventional cell.", "The values leave out spin–orbit coupling.", "The remaining notes are on the crystal's structure and ground state.", "r²SCAN+rVV10 puts Cu's and Ag's filled d levels too high, so such a compound's gap is typically 0.6 to 1.1 eV too narrow, and can close.", "With spin–orbit coupling a gap in r²SCAN+rVV10 is usually too narrow, so it needn't be nearer the real one than the gap without."], "structure": {"cell": {"a": 6.244, "c": 12.245}, "sites": [["Ag", "2a", 0, 0, 0], ["In", "2c", 0, 0.5, 0.25], ["Sn", "2b", 0, 0, 0.5], ["Te", "8g", 0.2207, 0.2768, 0.6371]], "relaxed_in": "r²SCAN+rVV10", "starting_structure": "a guess, made by putting other elements into another crystal's structure, and relaxing or resizing it with learned potentials"}, "values": {"has_imaginary_modes": false, "highest_frequency_cm-1": 195, "optical_frequencies_at_gamma_cm-1": [40, 40, 55, 60, 60, 78, 95, 114, 114, 122, 124, 135, 147, 167, 167, 180, 180, 191], "highest_longitudinal_frequency_at_gamma_cm-1": 195, "frequencies_at_zone_boundary_cm-1": {"q = (1/2, 1/2, 0)": [29, 30, 33, 35, 37, 42, 58, 59, 79, 107, 112, 113, 117, 126, 136, 149, 168, 172, 179, 186, 192], "q = (1/2, 0, 1/2)": [31, 37, 41, 45, 49, 50, 59, 62, 70, 95, 108, 117, 119, 126, 132, 145, 170, 173, 184, 186, 189], "q = (0, 0, 1)": [35, 35, 38, 38, 44, 50, 50, 59, 60, 96, 115, 115, 117, 129, 135, 154, 167, 167, 186, 186, 195]}, "dispersion_cm-1": {"(ζ, 0, 0)": {"ζ = 0": [0, 0, 0, 40, 41, 55, 60, 60, 78, 95, 114, 117, 122, 124, 135, 147, 167, 172, 180, 186, 191], "ζ = 1/4*": [22, 24, 33, 41, 45, 51, 59, 60, 75, 94, 112, 116, 123, 125, 133, 145, 168, 173, 182, 187, 189], "ζ = 1/2*": [33, 36, 38, 41, 52, 53, 58, 60, 70, 95, 109, 115, 120, 126, 132, 145, 170, 173, 185, 186, 188], "ζ = 3/4*": [35, 37, 39, 42, 47, 51, 54, 59, 66, 97, 112, 115, 116, 128, 133, 149, 168, 170, 185, 188, 192], "ζ = 1": [35, 35, 38, 38, 44, 50, 50, 59, 60, 96, 115, 115, 117, 129, 135, 154, 167, 167, 186, 186, 195]}, "(ζ, ζ, 0)": {"ζ = 0": [0, 0, 0, 40, 41, 55, 60, 60, 78, 95, 114, 117, 122, 124, 135, 147, 167, 172, 180, 186, 191], "ζ = 1/8*": [13, 18, 26, 41, 43, 53, 59, 59, 76, 95, 113, 116, 123, 124, 134, 146, 168, 173, 181, 186, 190], "ζ = 1/4*": [23, 33, 39, 41, 44, 48, 55, 59, 74, 96, 111, 115, 123, 125, 133, 146, 168, 173, 182, 186, 189], "ζ = 3/8*": [29, 33, 36, 37, 42, 44, 54, 60, 77, 102, 112, 115, 119, 126, 135, 147, 168, 172, 180, 186, 191], "ζ = 1/2": [29, 30, 33, 35, 37, 42, 58, 59, 79, 107, 112, 113, 117, 126, 136, 149, 168, 172, 179, 186, 192]}, "(0, 0, ζ)": {"ζ = 0": [0, 0, 0, 40, 40, 56, 60, 60, 78, 95, 114, 114, 122, 127, 135, 155, 167, 167, 180, 180, 195], "ζ = 1/4*": [12, 12, 19, 41, 41, 55, 58, 58, 76, 96, 115, 115, 122, 125, 136, 155, 167, 167, 181, 181, 195], "ζ = 1/2*": [22, 22, 36, 41, 41, 51, 55, 55, 71, 97, 115, 115, 121, 125, 136, 154, 167, 167, 183, 183, 195], "ζ = 3/4*": [30, 30, 40, 40, 45, 52, 52, 53, 65, 97, 115, 115, 118, 128, 136, 154, 167, 167, 186, 186, 195], "ζ = 1": [35, 35, 38, 38, 44, 50, 50, 59, 60, 96, 115, 115, 117, 129, 135, 154, 167, 167, 186, 186, 195]}}, "density_of_states": {"bin_width_cm-1": 10, "percent_of_modes": [0, 1, 3, 11, 12, 9, 3, 4, 0, 3, 2, 12, 6, 5, 4, 0, 5, 4, 11, 3]}, "mean_frequency_cm-1": 103, "mean_frequency_by_element_cm-1": {"Ag": 78, "In": 113, "Sn": 130, "Te": 101}, "debye_temperature_of_the_mean_frequency_K": 198, "widest_gap_cm-1": 12, "branch_groups": [{"branches": 9, "range_cm-1": [0, 83], "kinetic_energy_percent": {"Te": 55, "Ag": 18, "In": 15, "Sn": 13}}, {"branches": 6, "range_cm-1": [94, 137], "kinetic_energy_percent": {"Te": 74, "Ag": 23}}, {"branches": 1, "range_cm-1": [145, 155], "kinetic_energy_percent": {"Te": 58, "In": 42}}, {"branches": 2, "range_cm-1": [167, 173], "kinetic_energy_percent": {"In": 52, "Te": 45}}, {"branches": 3, "range_cm-1": [179, 195], "kinetic_energy_percent": {"Sn": 56, "Te": 40}}], "zero_point_energy_meV_per_atom": 19.2, "vibrational_free_energy_meV_per_atom": {"50 K": 17, "100 K": 9, "200 K": -23, "298 K": -66, "600 K": -243, "1000 K": -538}, "vibrational_entropy_J_per_K_mol_atoms": {"50 K": 10.3, "100 K": 22.1, "200 K": 37.5, "298 K": 47.0, "600 K": 64.2, "1000 K": 76.9}, "isochoric_heat_capacity_J_per_K_mol_atoms": {"50 K": 13.4, "100 K": 20.2, "200 K": 23.6, "298 K": 24.3, "600 K": 24.8, "1000 K": 24.9}, "isochoric_specific_heat_at_298_K_J_per_g_K": 0.2, "mean_on_site_force_constant_N_per_m": {"Ag": 48, "In": 109, "Sn": 150, "Te": 96}, "rms_displacement_along_one_axis_at_298_K_Å": {"Ag": 0.163, "In": 0.136, "Sn": 0.123, "Te": 0.13}, "rms_displacement_along_one_axis_at_0_K_Å": {"Ag": 0.052, "In": 0.045, "Sn": 0.042, "Te": 0.043}, "rms_displacement_by_axis_at_298_K_Å": {"Ag": {"c": 0.162, "perpendicular to c": 0.163}, "In": {"c": 0.13, "perpendicular to c": 0.139}, "Sn": {"c": 0.12, "perpendicular to c": 0.125}, "Te": {"c": 0.131, "perpendicular to c": 0.13}}}, "ground_state": {"method": "r²SCAN+rVV10", "program": "dft", "energy_above_hull_meV_per_atom": 5, "magnetic_order": "none"}, "notes_on_the_results": {"notes": ["The zone's boundary is listed only where a wave doubles the cell. The softest mode there has 56% of its kinetic energy on Te, 19% on In and 16% on Ag."]}, "run_times": {"this_property": ["r²SCAN+rVV10 single point (7 atoms, 256 k-points): 35 s on 4 vCPUs (AMD EPYC).", "r²SCAN+rVV10 single point, 50 runs: from 14 s (7 atoms, 256 k-points) to 64 s (14 atoms, 128 k-points) on 16 vCPUs, summing to 24 min.", "r²SCAN DFPT permittivity and Born charges with their ground state (7 atoms, 5×5×5 k-mesh, 7×7×7 k-mesh for the density and further k-points of its own for the field's response): 99 s on 16 vCPUs (AMD EPYC).", "phonopy, phonon spectrum and thermal properties from given force constants (7 atoms): 3 s on 4 vCPUs (AMD EPYC).", "phonopy, phonon density of states from given force constants (7 atoms): 2 s on 4 vCPUs (AMD EPYC).", "phonopy, phonon dispersion from given force constants (7 atoms): 2 s on 4 vCPUs (AMD EPYC).", "Together these used 6.9 vCPU-hours."]}}